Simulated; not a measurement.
{"formula": "NbRhPt4", "space_group": "Cmmm", "property": "plasma frequency and Fermi velocity", "method": {"name": "r²SCAN", "program": "The DFT code and BoltzTraP2 26.3.1", "known_error": "In our tests on 28 metals, its plasma frequencies missed the measured ones by 13% in the median and were mostly too high, most of all in the magnets Fe and FeSn, at 1.7 and 2.6 times the measured."}, "notes": ["BoltzTraP2 interpolated the bands from 2448 irreducible k-points. The sums over the Fermi surface are at 300 K, without spin–orbit coupling. The plasma frequency is Drude's, unscreened. All electrons are taken to have one mean free path λ, which isn't calculated. Correlations that make electrons heavier are left out.", "These are the figures of the magnetic order that is given, and can change much with that order."], "caution": "The crystal's structure or ground state is in some doubt; see the notes after the results.", "structure": {"cell": {"a": 3.908, "b": 11.898, "c": 3.942}, "sites": [["Nb", "2a", 0, 0, 0], ["Rh", "2c", 0.5, 0, 0.5], ["Pt", "4i", 0, 0.3416, 0], ["Pt", "4j", 0, 0.1638, 0.5]], "relaxed_in": "r²SCAN", "starting_structure": "a guess, made by putting other elements into another crystal's structure, and relaxing or resizing it with learned potentials"}, "values": {"plasma_frequency_eV": 4.6, "rms_fermi_velocity_1e5_m_per_s": 3.85, "resistivity_times_mean_free_path_1e-16_ohm_m2": 10.2, "lowest_plasma_frequency_eV": 3.58, "highest_plasma_frequency_eV": 5.04, "resistivity_times_mean_free_path_along_best_axis_1e-16_ohm_m2": 8.61, "resistivity_times_mean_free_path_along_worst_axis_1e-16_ohm_m2": 15.8, "spin_polarisation_of_current_percent": -3}, "ground_state": {"method": "r²SCAN", "program": "dft", "energy_above_hull_meV_per_atom": 0, "magnetic_order": "ferromagnetic", "kind_of_order_is_decided_in_this_method": false}, "notes_on_the_results": {"notes": ["The plasma frequency is 5.04 eV along a, 5.02 along c and 3.58 along b, with a root mean square of 4.60.", "The resistivity times λ is 8.61 × 10⁻¹⁶ Ω m² along a, 8.75 along c and 15.8 along b, with a harmonic mean of 10.2.", "The mean plasma frequency is 3.21 eV for the majority spin and 3.29 eV for the minority spin, which add in squares. In these sums the two spins have 0.38 and 0.46 states per eV and atom, with root-mean-square velocities of 4.00 and 3.72 × 10⁵ m/s. With one relaxation time, the current's spin polarisation is 3%, in favour of the minority spin.", "The remaining notes are on the crystal's structure and ground state.", "The magnetic order is undecided, since the lowest states are too close to rank with confidence. DFT often gives a metal weak moments that the real one lacks, so this one's may not be real.", "The moments vanish in a run with spin–orbit coupling, so the magnetic order that is given may exist only without it."]}, "run_times": {"this_property": ["r²SCAN single point with band energies, 11 runs (6 atoms, 972 k-points, spin-polarised): from 19 s (bands at 149 k-points) to 27 s (bands at 612 k-points) on 16 vCPUs (AMD EPYC), summing to 4.2 min.", "BoltzTraP2, band interpolation and Boltzmann transport, 4 runs (6 atoms): from 8 s (11 bands, 149 irreducible k-points) to 44 s (12 bands, 2,448 irreducible k-points) on 4 vCPUs (Intel Xeon), summing to 75 s.", "Together these used 72 vCPU-minutes."]}}